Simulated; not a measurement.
{"formula": "SrY3V4O16", "space_group": "P-4m2", "property": "Bader charges", "method": {"name": "r²SCAN, with Bader's analysis of the density", "program": "our DFT code", "known_error": "In our tests on over 100 crystals, our DFT code's and VASP's mean charges of an element differed by 0.01 e in the median, and by about 0.3 e at most, in perchlorates, where our DFT code's match a calculation with all the electrons."}, "notes": ["Sites are numbered by element in the order of the structure's list, and are given only where an element's atoms differ by 0.05 e or more.", "A Bader charge is not an oxidation state: in a salt it's usually smaller, and in an alloy it also counts how the atoms share the space.", "Our own script averages the atoms' charges, and gives any maximum of the density on a bond between two like atoms of a non-metal or metalloid to those atoms.", "Electrons between the atoms, as in an electride, count as an atom's unless the density has a maximum there.", "The remaining notes are on the crystal's structure and ground state.", "Without a U, r²SCAN can turn an insulating oxide or halide with moments into a metal.", "r²SCAN can give a metal moments that are too large, or that the real one lacks, and can choose the wrong order."], "caution": "The crystal's structure or ground state is in some doubt; see the notes after the results.", "values": {"mean_charges_e": {"Sr": 1.65, "Y": 2.32, "V": 2.26, "O": -1.1}, "charges_of_unlike_sites_e": {"O1": -1.08, "O2": -1.07, "O3": -1.13, "O4": -1.14}, "mean_basin_volumes_Å3": {"Sr": 14.8, "Y": 12.3, "V": 7.5, "O": 15.6}}, "structure": {"cell": {"a": 7.226, "c": 6.35}, "sites": [["Sr", "1a", 0, 0, 0], ["Y", "1c", 0.5, 0.5, 0.5], ["Y", "2g", 0, 0.5, 0.2437], ["V", "1b", 0.5, 0.5, 0], ["V", "1d", 0, 0, 0.5], ["V", "2g", 0, 0.5, 0.7422], ["O", "4j", 0.1908, 0, 0.6586], ["O", "4j", 0.3252, 0, 0.0819], ["O", "4k", 0.1851, 0.5, 0.5703], ["O", "4k", 0.3174, 0.5, 0.1717]], "relaxed_in": "r²SCAN", "starting_structure": "a guess, made by putting other elements into another crystal's structure, and relaxing or resizing it with learned potentials"}, "ground_state": {"method": "r²SCAN", "program": "our DFT code", "energy_above_hull_meV_per_atom": 81, "magnetic_order": "ferromagnetic", "kind_of_order_is_decided_in_this_method": false}, "notes_on_the_results": {"notes": ["The remaining notes are on the crystal's structure and ground state.", "The magnetic order is undecided, since the lowest states are too close to rank with confidence.", "The ground state's Fermi level lies about 0.2 eV below a gap of about 3.3 eV, with 1 hole between them for every 24 atoms. A functional without exact exchange, or a high symmetry, can spread out a carrier that the real crystal traps."]}, "run_times": {"this_property": ["Our DFT code, r²SCAN single point with Bader charges (24 atoms, 250 k-points, spin-polarised): 59 s on 16 vCPUs (AMD EPYC)."]}}